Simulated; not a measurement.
{"property": "how strain changes a point defect's energies", "host": "silicon", "formula": "Si", "defect": "B on a site of Si paired with Bi on a site of Si", "symbol": "B_Si–Bi_Si", "method": "Plane-wave PAW DFT, in a supercell of 256 sites with one k-point away from Γ, Gaussian smearing of 0.01 eV and no symmetry, at 0 K and without vibrations, dispersion or spin–orbit coupling. Each charge starts from its own lowest site, structure and spin, which a search of many sites, rebonded shapes and random moves had found in r²SCAN and HSE06, without strain and with an older build. HSE06 relaxed the atoms to 0.005 eV/Å without strain, and to 0.01 at each strain of the series. DD-r²SCAN and r²SCAN each moved the atoms again, without strain. Each method has its own lattice and elastic constants, and its cutoff's middle is 390 eV in HSE06, 450 eV in DD-r²SCAN and 450 eV in r²SCAN. DD-r²SCAN is a dielectric-dependent global hybrid on r²SCAN, whose 8.5% of exact exchange is the inverse of r²SCAN's optical permittivity. G₀W₀ gives only the slope of the host's gap, on r²SCAN's orbitals and lattice and among 6×6×6 k-points, and warned that its gap or screening isn't converged. Each relaxed cell was searched for lower electronic states. A strained one starts from the unstrained structure and magnetic order, so another form may come lower under strain. Dipoles come from the stress less the perfect supercell's, averaged over the defect's own symmetry.", "known_error": "Against measurements, and as a share of their mean size, HSE06 missed the volumes of 12 dopants in Si, Ge, GaAs and diamond by 20% on average, the pressure shifts of 16 levels in Si, Ge, GaAs and InP by 19%, and the traceless dipoles of 6 defects in Si and diamond by 26%, with every clear sign right. Most of those levels' shifts are largely the band's own. No other host was checked, and so no oxide or nitride.", "definitions": "Strain and stress are positive in tension. The conventional cell's a lies along x and its b in the plane of x and y, and tensors are listed as xx, yy, zz, yz, xz and xy. The elastic dipole is minus the formation energy's slope in the strain, with the atoms' chemical potentials fixed. The relaxation volume is that energy's slope in the pressure, where 1 Å³ is 6.24 meV/GPa. It's the crystal's change of volume at a fixed number of sites. An atom's listed neighbours are only its nearest, and may leave out bonds that are over about a tenth longer. Under biaxial strain the crystal is a film on the named plane with a free face, and under uniaxial stress a bar along the named direction with free sides, both by linear elasticity. Slopes are for the printed orientation under each equivalent plane or direction. The series takes at each sign the one that lowers the energy most, as if the defect could turn.", "notes": [], "host_crystal": {"space_group": "Fd-3m", "a_b_c_Å": {"HSE06": [5.439, 5.439, 5.439], "DD-r²SCAN": [5.438, 5.438, 5.438], "r²SCAN": [5.444, 5.444, 5.444]}, "volume_per_atom_Å3": {"HSE06": 20.11, "DD-r²SCAN": 20.1, "r²SCAN": 20.17}, "bulk_modulus_GPa": {"HSE06": 98, "DD-r²SCAN": 99, "r²SCAN": 97}, "elastic_constants_in_HSE06_GPa": {"C11": 169, "C12": 63, "C44": 81}, "band_gap_eV": {"HSE06": 1.14, "DD-r²SCAN": 1.13, "r²SCAN": 0.77}, "gap_under_pressure_meV_per_GPa": {"HSE06": -17.8, "DD-r²SCAN": -17.0, "r²SCAN": -17.7, "G₀W₀": -15.4}}, "states": [{"charge": 0, "net_spin_μB": 0, "structure_in_HSE06": {"point_group_within_0.04_Å": "3m", "in_words": "One Bi has 1 B at 2.38 Å and 3 Si at 2.63 Å, and lies 0.24 Å from a site of Si, which in the perfect crystal has 4 neighbours at a mean 2.35 Å. One B has 3 Si at 2.06 Å and 1 Bi at 2.38 Å, and lies 0.27 Å from a site of Si, which in the perfect crystal has 4 neighbours at a mean 2.35 Å.", "nearest_atoms_Å": ["Bi -0.69 -0.69 0.69", "B 0.69 0.69 -0.69", "Si -0.66 1.79 -1.79", "Si 1.79 1.79 0.66", "Si 1.79 -0.66 -1.79", "Si -2.29 0.66 2.29", "Si -2.29 -2.29 -0.66", "Si 0.66 -2.29 2.29"]}, "Bader_charges_and_volumes_in_HSE06": "Bi -0.06 e and 30.0 Å³; B -1.49 e and 17.4 Å³", "elastic_dipole_eV": {"HSE06": [-1.1, -1.1, -1.1, -0.7, -0.7, 0.7], "DD-r²SCAN": [-0.9, -0.9, -0.9, -0.7, -0.7, 0.7], "r²SCAN": [-0.7, -0.7, -0.7, -0.7, -0.7, 0.7]}, "relaxation_volume_Å3": {"HSE06": -1.8, "DD-r²SCAN": -1.4, "r²SCAN": -1.2}, "slopes_of_the_formation_energy": {"meV_per_%_of_biaxial_strain": {"(0 0 1), (0 1 0), (1 0 0)": {"HSE06": 14, "DD-r²SCAN": 11, "r²SCAN": 9}}, "meV_per_%_of_strain_under_uniaxial_stress": {"[1 1 0], [1 0 -1], [0 1 -1]": {"HSE06": -1, "DD-r²SCAN": -3, "r²SCAN": -3}, "[1 -1 0], [0 1 1], [1 0 1]": {"HSE06": 14, "DD-r²SCAN": 13, "r²SCAN": 12}}}}], "agreement_of_the_methods": "Each of the defect's volumes and slopes has 3 methods. Of the 3 that aren't close to zero, they agree on every sign, and their range is a median 35% of the largest size.", "series_in_HSE06": {"hydrostatic_pressure": {"volume_change_%": [-1.5, 0.0, 1.5], "pressure_GPa": [1.52, 0.0, -1.42], "band_gap_eV": [1.109, 1.136, 1.162], "charge_0": {"change_in_formation_energy_meV": [-18, 0, 16], "mean_distance_from_Bi_to_its_1_nearest_B_Å": [2.368, 2.383, 2.399], "mean_distance_from_B_to_its_3_nearest_Si_Å": [2.051, 2.063, 2.075]}}, "biaxial_strain_on_(0 0 1)_unless_another_is_named": {"strain_%": [-2.0, -1.0, 0.0, 1.0, 2.0], "stress_GPa": [-3.92, -1.9, 0.0, 1.8, 3.49], "volume_change_per_unit_strain": 1.26, "band_gap_eV": [0.89, 1.015, 1.136, 0.965, 0.799], "charge_0": {"change_in_formation_energy_meV": [-33, -15, 0, 13, 24], "mean_distance_from_Bi_to_its_1_nearest_B_Å": [2.359, 2.371, 2.383, 2.397, 2.41], "mean_distance_from_B_to_its_3_nearest_Si_Å": [2.044, 2.053, 2.063, 2.073, 2.083]}}, "uniaxial_stress_along_[1 1 0]_unless_another_is_named": {"strain_%": [-1.0, 0.0, 1.0], "stress_GPa": [-1.76, 0.0, 1.7], "volume_change_per_unit_strain": 0.59, "band_gap_eV": [1.027, 1.136, 1.048], "charge_0": {"direction": ["[1 -1 0]", null, "[1 1 0]"], "change_in_formation_energy_meV": [-15, 0, -2], "mean_distance_from_Bi_to_its_1_nearest_B_Å": [2.382, 2.383, 2.396], "mean_distance_from_B_to_its_3_nearest_Si_Å": [2.057, 2.063, 2.066]}}}, "run_times": ["HSE06 relaxation and search for lower states of the perfect supercell, in the DFT code (256 atoms): 30 s on one H200.", "HSE06 relaxation and search for lower states, in the DFT code (256 atoms): 39 s on one H100.", "HSE06 relaxations and searches for lower states under strain of the perfect supercell, in the DFT code, 2 runs (256 atoms): 59 to 105 s each on one H100.", "HSE06 relaxations and searches for lower states under strain of the perfect supercell, in the DFT code, 2 runs (256 atoms): 61 to 65 s each on one H200.", "HSE06 relaxations and searches for lower states under strain, in the DFT code (256 atoms): 244 s on one H100.", "DD-r²SCAN relaxation and search for lower states of the perfect supercell, in the DFT code (256 atoms): 47 s on one H200.", "DD-r²SCAN relaxation and search for lower states, in the DFT code (256 atoms): 52 s on one H100.", "r²SCAN relaxation and search for lower states of the perfect supercell, in the DFT code (256 atoms): 158 s on 16 vCPUs (AMD EPYC).", "r²SCAN relaxation and search for lower states, in the DFT code (256 atoms): 309 s on 16 vCPUs (AMD EPYC 9755)."]}